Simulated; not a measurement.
{"formula": "Ca2Cu3Ge", "space_group": "P6_3/mmc", "property": "orbital make-up of the electronic states", "method": {"name": "r²SCAN, with Löwdin's projections of the states", "program": "our DFT code", "known_error": "In our tests on 61 crystals, our DFT code and VASP agreed within 0.05 eV on a centre and 1 point on a share nine times in ten, but another choice of orbitals often changes a share by 10 to 60% of itself, and typically moves a centre by 0.1 eV, or by 0.3 for an early metal's d and 0.7 for a metal's p."}, "notes": ["Our DFT code projects the states on free atoms' orbitals, made orthogonal by Löwdin's method, and our own script averages over energy, so counts and shares are approximate.", "A shell's centre is the mean energy of the middle 80% of its filled states, over all its element's atoms, and its marks are the means around their 10% and 90% points. Its count includes its share of the bonds, so a formally empty shell has one too.", "Energies are from the Fermi level, and states are counted down to −12 eV, or −17 for Ge 4s and Ge 4p. A shell may have gaps between its marks, so its centre is a mean and needn't be a level. Weight in a distant band can pull a mark far out, and the centre too.", "Densities of states are of both spins, and are converged to about 5%, except beside narrow peaks and in dips. Those at the Fermi level are averaged over about 0.1 eV, so beside a steep edge they take in its tail.", "The rest of the states lies in shells that aren't named, such as most elements' outer s, or in no orbital, as between the atoms. Most metals' empty p shells aren't projected on, so their neighbours' counts and shares take in part of that weight.", "The empty d shell of Ca is projected on for the shares, and not for the counts.", "The d shell of Ca is wide enough to take in part of the neighbours' states, so its weight at the Fermi level can be too high."], "values": {"filled_shells": {"Cu 3d": {"electrons_per_atom": 9.8, "centre_eV": -3.11, "lower_mark_eV": -3.9, "upper_mark_eV": -2.3}, "Ge 4s": {"electrons_per_atom": 1.7, "centre_eV": -8.7, "lower_mark_eV": -9.9, "upper_mark_eV": -3.0}, "Ge 4p": {"electrons_per_atom": 4.0, "centre_eV": -2.83, "lower_mark_eV": -5.5, "upper_mark_eV": -0.8}}, "states_at_the_fermi_level_per_eV_per_atom": 0.44, "mean_states_per_eV_per_atom_in_ranges_from_the_fermi_level": {"−1.5 to 0 eV": 0.44, "−0.3 to 0 eV": 0.41, "0 to 0.3 eV": 0.45, "0 to 1.5 eV": 0.37}, "shares_at_the_fermi_level_percent": {"Ca 3d": 42, "Ge 4p": 14, "Cu 3d": 12, "Ge 4s": 1, "the rest": 31}, "states_at_the_fermi_level_per_eV_per_atom_of_its_element": {"Ca 3d": 0.56, "Cu 3d": 0.1, "Ge 4s": 0.028, "Ge 4p": 0.37}}, "structure": {"cell": {"a": 5.337, "c": 8.47}, "sites": [["Ca", "4f", "1/3", "2/3", 0.0562], ["Cu", "6h", 0.8331, 0.6662, 0.25], ["Ge", "2a", 0, 0, 0]], "relaxed_in": "r²SCAN", "starting_structure": "a guess, made by putting other elements into another crystal's structure, and relaxing or resizing it with learned potentials"}, "ground_state": {"method": "r²SCAN", "program": "our DFT code", "energy_above_hull_meV_per_atom": 89, "magnetic_order": "none"}, "notes_on_the_results": {"notes": ["Within 1.5 eV of the Fermi level the density of states, per eV and atom and averaged over about 0.1 eV, is highest (0.72) at −1.40 eV. Within 1.5 eV of the Fermi level it is lowest (0.11) at −0.60 eV."]}, "run_times": {"this_property": ["Our DFT code, r²SCAN single point with density of states, 2 runs (12 atoms, 320 k-points, 1,568-point k-mesh for the density of states): 16 to 27 s each on 16 vCPUs (AMD EPYC).", "Of these, the runs added for the analysis of the shells (methods run: r²SCAN) used 4.3 vCPU-minutes.", "Of these, the runs added for the analysis of the Fermi level (methods run: r²SCAN) used 7.2 vCPU-minutes.", "A calculation may also rest on runs that weren't added for it."]}}